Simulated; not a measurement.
{"reaction": "WO(CH3)F3 + Al(CH3)3 → WO(CH3)2F2 + Al(CH3)2F", "what": "Exchange of ligands in the gas: F on W changes places with CH3 on the Al of Al(CH3)3.", "about": "One reaction of two uncharged molecules in the gas. The first is a precursor for atomic layer or chemical vapour deposition, a fragment of one or the product of its earlier exchanges, and the other a co-reactant, etchant, by-product or radical that it may meet. Such reactions run where doses overlap, and are only analogues of those on a surface. The reaction was listed by rule, so the same pair may react faster in another way, and its molecules may never have been made. Each is taken as a monomer, though some, such as BH3 and many of Al's, dimerise. Formulas show which atoms are joined, and no multiple bonds.", "method": {"program": "PySCF 2.15.1, in Gaussian basis sets with density fitting. Elements beyond Kr have scalar-relativistic core potentials, and lighter ones no relativity.", "search": "The learned potential OrbMol-v2 searched each molecule's shapes, conformers and spins. It sought the path from random guesses with the bonds half made, and by drawing the free molecules together, and followed each saddle down on both sides. Isomers of one complex are taken to interconvert freely.", "structures": "The lowest few forms of each molecule and the lowest path's saddles were relaxed in ωB97X-D3(BJ), in def2-TZVP with def2-SVP on C and H. So were that path's intermediates, and the reactants' complex and the deepest one where the potential binds them by over 34 kJ/mol, in one whole spin. That functional also gave the harmonic vibrations (by finite differences), the dipoles, the Mayer bond orders and the Hirshfeld charges, whose free atoms are spherical, spin-restricted Hartree–Fock ones. A structure that is marked as repeated is ωB97X-V's instead, as are its vibrations.", "energies": "Single points on those structures in def2-TZVPD, with no counterpoise correction. ωB97M-V is the main method, and each molecule has the spin that is lowest in it. Open shells are unrestricted, and so is a singlet saddle, pair's complex or molecule with a partly filled d shell, where ωB97X-D3(BJ) finds that lower. Those states were tested for stability only in that functional, from which the others start. The d⁰ molecules of Cr, Ru and Os were tested too, unless a doubt says otherwise, but are taken as open shells only where all four functionals prefer that by 8 kJ/mol or more, since exact exchange favours it. Other singlet molecules are restricted and untested. r²SCAN has no exact exchange, and usually puts barriers too low. Spin–orbit coupling is left out, but for the levels of free O, OH and halogen atoms, which are from separate first-order PBE0 runs in our DFT code.", "CCSD(T)": "On restricted Hartree–Fock orbitals with a frozen core, in def2-TZVPP, plus MP2's change on going to def2-QZVPP. It isn't extrapolated to a complete basis. Transition metals' outer s and p shells, and the d shells of Ga to Br and In to I, are correlated in these valence bases with no counterpoise correction, which overbinds their saddles and complexes (by up to 26 kJ/mol, or 39%, in a few tests in MP2).", "thermal_terms": "Ideal gases at 1 bar, of rigid rotors with unscaled harmonic vibrations, each in one conformer. The entropy of modes under about 100 cm⁻¹ is damped by Grimme's formula. All the methods share these terms.", "rates": "Transition-state theory from the free reactants over each saddle, with Eckart's tunnelling. That is in series with their meeting, as hard spheres 5 Å across, and with the products' parting, by detailed balance with such a meeting (or for a single product, with its falling apart at kT/h). They're forward rates, in the limit of high pressure, with any complex in a steady state. An error of 10 kJ/mol changes one eightfold at 300 °C. The shared entropies' error can be tenfold too, and isn't in the spread."}, "known_errors": ["Against measurements on small molecules, ωB97M-V missed three of our five marks. Its reaction enthalpies are off by 7 kJ/mol on average (8%) in 27 cases with no transition metal, which passed, and by 20 (24%) in 14 with one, which missed. Its 16 rates of abstraction are off threefold on average, which passed. Its 12 other rates are off twentyfold, and their changes between like cases by 106%, which missed. The worst are its only two of transition metals: Ti(NMe2)4 with NH3 is ten million times too slow, for no known reason, and Fe(CO)4 with H2, which changes spin, 20,000 times too fast. Its 20 activation energies are off by 7 kJ/mol (42%), which missed. In that order CCSD(T), which lacks that Ti case, is off by 6%, 16%, elevenfold, eightfold and 21%. Four more cases have no calculated rate. Nearly all the rates are of silanes and germanes, and none is of Mo, W, Ru, Rh or Ir, nor of an exchange between centres, a silylation, an addition to an oxo or a transfer of O.", "In 47 random cases with a rate, most of them small, a separate search from other random starts gave one over ten times higher in 1 (2%), by 300,000 times, and over ten times lower in 2.", "DFT refines only the potential's lowest saddle for a stage, unless that fails. "], "molecules": {"WO(CH3)F3": {"spin": "singlet", "reacting_bonds": ["W–F 1.86 Å, order 1.01"], "charges_e": ["W +0.92"], "dipole_D": 2.04, "symmetry_number": 1}, "Al(CH3)3": {"spin": "singlet", "reacting_bonds": ["Al–C 1.96 Å, order 1.05"], "dipole_D": 0.01, "symmetry_number": 6}, "WO(CH3)2F2": {"spin": "singlet", "reacting_bonds": ["W–C 2.12 Å, order 1.01"], "charges_e": ["W +0.84"], "dipole_D": 2.06, "symmetry_number": 2}, "Al(CH3)2F": {"spin": "singlet", "reacting_bonds": ["Al–F 1.67 Å, order 1.06"], "charges_e": ["Al +0.65"], "dipole_D": 1.97, "symmetry_number": 2}}, "reaction_enthalpy_at_298_K_kJ_mol": {"ωB97M-V": -53.9, "PW6B95-D3(BJ)": -55.2, "PBE0-D3(BJ)": -52.5, "r²SCAN-D4": -49.0, "CCSD(T)": -58.9, "range": "9.9 kJ/mol, 18% of their mean size", "signs": "agree"}, "of_which_zero_point_kJ_mol": 1.7, "reaction_entropy_at_298_K_J_mol_K": 1.7, "ωB97M-V_reaction_free_energy_at_1_bar_kJ_mol": {"100 °C": -54.8, "200 °C": -55.3, "300 °C": -55.9, "400 °C": -56.5}, "paths": [{"whole_spin": "singlet", "tries": 64, "path": "The lowest found. A lower one may exist.", "stages": [{"repeated": "So it was repeated in ωB97X-V, which gave any structure and vibrations here.", "saddle_between": "the reactants' complex and the products' complex, by descents in DFT", "imaginary_mode_cm-1": "61i", "enthalpy_over_the_free_reactants_at_298_K_kJ_mol": {"ωB97M-V": -53.8, "PW6B95-D3(BJ)": -56.9, "PBE0-D3(BJ)": -50.0, "r²SCAN-D4": -55.2, "range": "6.9 kJ/mol, 13% of their mean size", "signs": "agree"}, "of_which_zero_point_kJ_mol": 7.1, "entropy_at_298_K_J_mol_K": -194.7, "parting": ["W–F 2.33 Å, order 0.21", "Al–C 2.40 Å, order 0.29"], "forming": ["W–C 2.26 Å, order 0.78", "Al–F 1.73 Å, order 0.78"], "charge_on_the_first_reactants_atoms_e": -0.12, "structure_Å": "W 0.00 0.00 0.00; C -1.26 1.31 -1.08; H -0.70 2.21 -1.37; H -1.67 0.82 -1.97; H -2.08 1.62 -0.41; F 1.86 -0.59 1.29; F 0.49 1.58 0.86; F -1.24 -1.30 -0.51; O 1.17 -0.40 -1.14; Al 1.33 -0.96 2.89; C 1.25 -2.87 3.26; H 0.52 -3.10 4.05; H 2.23 -3.24 3.61; H 0.98 -3.46 2.37; C -0.87 -0.68 1.97; H -1.80 -0.12 1.75; H -1.16 -1.74 2.05; H -0.64 -0.28 2.99; C 1.66 0.47 4.16; H 1.43 1.46 3.73; H 1.07 0.36 5.09; H 2.72 0.49 4.46"}]}], "rates": {"°C": [100, 200, 300, 400], "log10_rate_constant_cm3_per_molecule_and_s": {"ωB97M-V": [-9.7, -10.5, -11.3, -11.8], "PW6B95-D3(BJ)": [-9.6, -10.2, -11.0, -11.6], "PBE0-D3(BJ)": [-9.8, -10.8, -11.6, -12.1], "r²SCAN-D4": [-9.6, -10.3, -11.1, -11.7], "range": [0.2, 0.6, 0.6, 0.5]}, "ωB97M-V_log10_chance_per_collision": [-0.1, -1.0, -1.8, -2.4], "ωB97M-V_limited_at_300_°C_by": "a saddle", "ωB97M-V_tunnelling_factor_at_the_highest_saddle": [1.0, 1.0, 1.0, 1.0]}, "doubts": ["Some of these results are doubtful; see the notes after them."], "notes_on_the_results": {"doubts": ["Its highest saddle lies below the free reactants in electronic energy, where transition-state theory overstates the rate. No barrier was sought on the way into the complex before it."]}, "run_times": ["search over shapes, conformers and spins, with the learned potential OrbMol-v2, 4 runs (9 to 13 atoms): 18 to 33 s each on 4 vCPUs (AMD EPYC, Intel Xeon).", "ωB97X-D3(BJ) relaxations and vibrations, and single points in four functionals, in PySCF, 2 runs (9 to 12 atoms): 306 to 737 s each on 8 vCPUs (AMD EPYC, Intel Xeon).", "ωB97X-D3(BJ) relaxations and vibrations, and single points in four functionals, in PySCF, 2 runs (10 to 13 atoms): 127 to 320 s each on 4 vCPUs (AMD EPYC).", "search for a reaction's path, with the learned potential OrbMol-v2 (22 atoms): 913 s on 16 vCPUs (AMD EPYC).", "ωB97X-D3(BJ) single points along a path, in PySCF (22 atoms): 529 s on 16 vCPUs (AMD EPYC).", "ωB97X-D3(BJ) saddle search and vibrations, and single points in four functionals, in PySCF (22 atoms): 14,050 s on 16 vCPUs (AMD EPYC).", "ωB97X-V saddle search and vibrations, and single points in four functionals, in PySCF (22 atoms): 7,826 s on 32 vCPUs (AMD EPYC).", "ωB97X-D3(BJ) relaxation of a complex, its vibrations, and single points in four functionals, in PySCF, 3 runs (22 atoms): 1,870 to 3,952 s each on 16 vCPUs (AMD EPYC, Intel Xeon).", "ωB97X-V relaxation of a complex, its vibrations, and single points in four functionals, in PySCF, 2 runs (22 atoms): 3,786 to 3,887 s each on 32 vCPUs (AMD EPYC).", "CCSD(T) in a triple-zeta basis, and MP2 in that and a quadruple-zeta one, in PySCF, 2 runs (9 to 12 atoms): 729 to 907 s each on 16 vCPUs (AMD EPYC, Intel Xeon).", "CCSD(T) in a triple-zeta basis, and MP2 in that and a quadruple-zeta one, in PySCF, 2 runs (10 to 13 atoms): 176 to 398 s each on 8 vCPUs (AMD EPYC)."]}